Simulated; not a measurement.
{"formula": "TlGd2Cu3S5", "space_group": "Cmcm", "property": "orbital make-up of the electronic states", "method": {"name": "r²SCAN, with Löwdin's projections of the states", "program": "our DFT code", "known_error": "In our tests on 61 crystals, our DFT code and VASP agreed within 0.05 eV on a centre and 1 point on a share nine times in ten, but another choice of orbitals often changes a share by 10 to 60% of itself, and typically moves a centre by 0.1 eV, or by 0.3 for an early metal's d and 0.7 for a metal's p."}, "notes": ["Our DFT code projects the states on free atoms' orbitals, made orthogonal by Löwdin's method, and our own script averages over energy, so counts and shares are approximate.", "A shell's centre is the mean energy of the middle 80% of its filled states, over all its element's atoms, and its marks are the means around their 10% and 90% points. Its count includes its share of the bonds, so a formally empty shell has one too.", "r²SCAN puts Gd's filled 4f states about 3 eV too high, and its empty ones too low.", "Energies are from the valence-band top, and states are counted down to −12 eV, or −17 for Tl 6s, Tl 6p, Gd 5d and S 3p. A shell may have gaps between its marks, so its centre is a mean and needn't be a level. Weight in a distant band can pull a mark far out, and the centre too.", "The shares of the highest filled and the lowest empty state are means over any states that are degenerate with them. Those within 0.3 eV can differ, since a flatter band nearby can outweigh that state.", "The rest of the states lies in shells that aren't named, such as most elements' outer s, or in no orbital, as between the atoms. Most metals' empty p shells aren't projected on, so their neighbours' counts and shares take in part of that weight.", "The d shell of Gd is wide enough to take in part of the neighbours' states, so its weight in the filled states can be too high.", "These states are calculated without spin–orbit coupling, which would split Gd 4f and Tl 6p.", "The remaining notes are on the crystal's structure and ground state.", "The gap in r²SCAN is typically 20 to 30% too narrow, by our tests.", "r²SCAN can choose the wrong magnetic order, or give one to a crystal that really has none."], "structure": {"cell": {"a": 3.95, "b": 13.812, "c": 16.604}, "sites": [["Tl", "4c", 0, 0.0701, 0.25], ["Gd", "8f", 0, 0.1921, 0.5933], ["Cu", "4c", 0, 0.3513, 0.25], ["Cu", "8f", 0, 0.4179, 0.538], ["S", "4c", 0, 0.7623, 0.25], ["S", "8f", 0, 0.1638, 0.0698], ["S", "8f", 0, 0.4404, 0.1148]], "relaxed_in": "r²SCAN", "starting_structure": "a guess, made by putting other elements into another crystal's structure, and relaxing or resizing it with learned potentials"}, "values": {"filled_shells": {"Tl 6s": {"electrons_per_atom": 1.9, "centre_eV": -4.81, "lower_mark_eV": -6.4, "upper_mark_eV": -2.2}, "Tl 6p": {"electrons_per_atom": 0.9, "centre_eV": null, "lower_mark_eV": null, "upper_mark_eV": -1.3}, "Gd 5d": {"electrons_per_atom": 2.0, "centre_eV": null, "lower_mark_eV": null, "upper_mark_eV": -1.2}, "Gd 4f": {"electrons_per_atom": 7.1, "centre_eV": -4.75, "lower_mark_eV": -4.9, "upper_mark_eV": -4.5}, "Cu 3d": {"electrons_per_atom": 9.7, "centre_eV": -1.95, "lower_mark_eV": -3.7, "upper_mark_eV": -0.8}, "S 3p": {"electrons_per_atom": 4.8, "centre_eV": -3.33, "lower_mark_eV": -5.2, "upper_mark_eV": -0.9}}, "shares_within_0.3_eV_of_the_valence_band_top_percent": {"S 3p": 46, "Cu 3d": 45, "Gd 5d": 2, "Gd 4f": 2, "Tl 6s": 1, "Tl 6p": 1, "the rest": 3}, "shares_within_0.3_eV_of_the_conduction_band_bottom_percent": {"Gd 5d": 29, "Tl 6p": 24, "Gd 4f": 15, "S 3p": 8, "Cu 3d": 4, "the rest": 19}, "shares_of_the_highest_filled_state_percent": {"S 3p": 47, "Cu 3d": 41, "Tl 6s": 5, "Gd 4f": 2, "Gd 5d": 2, "Tl 6p": 1, "the rest": 2}, "shares_of_the_lowest_empty_state_percent": {"Gd 5d": 44, "S 3p": 11, "Tl 6p": 9, "Cu 3d": 7, "Gd 4f": 4, "the rest": 26}}, "ground_state": {"method": "r²SCAN", "program": "our DFT code", "energy_above_hull_meV_per_atom": 13, "magnetic_order": "antiferromagnetic"}, "notes_on_the_results": {"notes": ["Part of Tl 6p lies far down, among the s bands, which pull its lower mark down to −13.1 eV, and can pull its centre too, which comes out at −5.04 eV, so neither is given as a value.", "Part of Gd 5d lies far down, among the s bands, which pull its lower mark down to −12.6 eV, and can pull its centre too, which comes out at −4.25 eV, so neither is given as a value."]}, "run_times": {"this_property": ["Our DFT code, r²SCAN single point with density of states (44 atoms, 48 k-points, 256-point k-mesh for the density of states, spin-polarised): 9.0 min on 16 vCPUs (Intel Xeon)."]}}